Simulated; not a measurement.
{"series": "Single impacts of Ar at 50 eV on Si(111), with one H on each top Si atom, after 5.2 exchanges per nm² of H for Cl, along the normal", "what_changes": "the aim", "about": "These values are gathered from the members' own records, and the series may have further members that aren't given here. A pair of members is compared in the methods that have both. The methods disagree on it if two put it in opposite orders, each by more than any stated margin, and it's otherwise too close to tell if one is within that margin. Signs are counted likewise. A percentage is null where the mean size is within the margin. Agreement between methods doesn't show that they're right.", "quantities": [{"quantity": "the share of its energy that the projectile takes away, in %", "methods_and_checks": ["Each value is from one trajectory of a neutral atom into a slab at rest, by Born–Oppenheimer dynamics in VASP in the functional that is named. It hasn't been checked against measurements. The periodic cells are small, which can change what leaves and the damage. Such cells were tested against much larger ones with Ar, on a learned potential. Where either cell lost an atom off its top, both lost as many in about 70%. The counts of broken bonds differed by 28% of their mean. Bonds are judged by distance."], "members": [{"member": "a point 0.1 Å from the highest Si atom", "note": "In r²SCAN: The Ar is reflected, and keeps 2.19 eV (4.4% of its energy). Knocked off the top: H. Once relaxed, atoms of the slab that have moved by over 1 Å: 2 Si (the deepest began 7.1 Å beneath the host's top), of which 1 took a like atom's place. The furthest move is 7.01 Å. Bonds between its remaining atoms that are broken: 4 Si–Si. New ones: 9 Si–Si (2.34 to 2.69 Å). Its own record lists a doubt.", "r²SCAN": 4.4}, {"member": "point 1 of an evenly scattered sequence", "note": "In r²SCAN: The Ar is reflected, and keeps 2.31 eV (4.6% of its energy). Nothing else leaves within 552 fs. Once relaxed, atoms of the slab that have moved by over 1 Å: 13 Si, 6 Cl and 2 H (the deepest began 3.9 Å beneath the host's top), of which 2 took a like atom's place. The furthest move is 5.88 Å. Bonds between its remaining atoms that are broken: 21 Si–Si, 2 Si–Cl and 1 Si–H. New ones: 24 Si–Si, 2 Si–Cl and 1 Si–H (1.48 to 2.75 Å). Its own record lists a doubt.", "r²SCAN": 4.6}]}, {"quantity": "the projectile's greatest depth beneath the host's highest atom, in Å", "methods_and_checks": ["Each value is from one trajectory of a neutral atom into a slab at rest, by Born–Oppenheimer dynamics in VASP in the functional that is named. It hasn't been checked against measurements."], "members": [{"member": "a point 0.1 Å from the highest Si atom", "note": "Its own record lists a doubt.", "r²SCAN": 1.4}, {"member": "point 1 of an evenly scattered sequence", "note": "Its own record lists a doubt.", "r²SCAN": -0.02}]}, {"quantity": "the greatest kinetic energy of any of the slab's atoms, in eV", "methods_and_checks": ["Each value is from one trajectory of a neutral atom into a slab at rest, by Born–Oppenheimer dynamics in VASP in the functional that is named. It hasn't been checked against measurements."], "members": [{"member": "a point 0.1 Å from the highest Si atom", "note": "Its own record lists a doubt.", "r²SCAN": 22.11}, {"member": "point 1 of an evenly scattered sequence", "note": "Its own record lists a doubt.", "r²SCAN": 13.39}]}, {"quantity": "the potential energy at the step with the greatest force on the projectile, in eV", "methods_and_checks": ["Single points in VASP on structures from one r²SCAN trajectory for each member, counted from the slab at rest and the projectile far away. All the methods share those structures, and what an impact leaves is partly chance, so their agreement doesn't make a jump between members a trend. No such energy has been checked against a measurement."], "members": [{"member": "a point 0.1 Å from the highest Si atom", "note": "Its own record lists a doubt.", "r²SCAN": 12.64, "r²SCAN+rVV10": 12.5, "PBEsol": 12.08, "RPBE": 12.86}, {"member": "point 1 of an evenly scattered sequence", "note": "Its own record lists a doubt.", "r²SCAN": 13.43, "r²SCAN+rVV10": 13.29, "PBEsol": 12.56, "RPBE": 13.54}], "agreement": {"margin": 0.2, "all methods": {"on_each_member's_sign": {"agree": 2, "disagree": 0}, "on_each_pair's_order": {"agree": 1, "disagree": 0}}, "r²SCAN+rVV10 against r²SCAN": {"on_each_member's_sign": {"agree": 2, "disagree": 0}, "on_each_pair's_order": {"agree": 1, "disagree": 0}, "mean_difference": -0.14, "mean_absolute_difference_as_percent_of_the_mean_size": 1.1, "mean_absolute_difference_in_changes_between_members_as_percent_of_their_mean_size": 0.0}, "PBEsol against r²SCAN": {"on_each_member's_sign": {"agree": 2, "disagree": 0}, "on_each_pair's_order": {"agree": 1, "disagree": 0}, "mean_difference": -0.715, "mean_absolute_difference_as_percent_of_the_mean_size": 5.5, "mean_absolute_difference_in_changes_between_members_as_percent_of_their_mean_size": 39.2}, "RPBE against r²SCAN": {"on_each_member's_sign": {"agree": 2, "disagree": 0}, "on_each_pair's_order": {"agree": 1, "disagree": 0}, "mean_difference": 0.165, "mean_absolute_difference_as_percent_of_the_mean_size": 1.3, "mean_absolute_difference_in_changes_between_members_as_percent_of_their_mean_size": 13.9}}}, {"quantity": "the lasting energy of the relaxed slab and of all that left it, in eV", "methods_and_checks": ["Single points in VASP on structures from one r²SCAN trajectory for each member, counted from the slab at rest and the projectile far away. All the methods share those structures, and what an impact leaves is partly chance, so their agreement doesn't make a jump between members a trend. No such energy has been checked against a measurement. The periodic cells are small, which can change what leaves and the damage. Such cells were tested against much larger ones with Ar, on a learned potential. Where either cell lost an atom off its top, both lost as many in about 70%. The counts of broken bonds differed by 28% of their mean. Bonds are judged by distance."], "members": [{"member": "a point 0.1 Å from the highest Si atom", "note": "One k-point couples the damage to its periodic images, so each method's value includes +0.30 eV, by which a shifted 2×2 mesh changes r²SCAN's on the same structures. Its own record lists a doubt.", "r²SCAN": 10.04, "r²SCAN+rVV10": 9.98, "PBEsol": 8.71, "RPBE": 9.03}, {"member": "point 1 of an evenly scattered sequence", "note": "One k-point couples the damage to its periodic images, so each method's value includes +0.12 eV, by which a shifted 2×2 mesh changes r²SCAN's on the same structures. Its own record lists a doubt.", "r²SCAN": 12.4, "r²SCAN+rVV10": 12.44, "PBEsol": 10.42, "RPBE": 10.57}], "agreement": {"margin": 0.3, "all methods": {"on_each_member's_sign": {"agree": 2, "disagree": 0}, "on_each_pair's_order": {"agree": 1, "disagree": 0}}, "r²SCAN+rVV10 against r²SCAN": {"on_each_member's_sign": {"agree": 2, "disagree": 0}, "on_each_pair's_order": {"agree": 1, "disagree": 0}, "mean_difference": -0.01, "mean_absolute_difference_as_percent_of_the_mean_size": 0.4, "mean_absolute_difference_in_changes_between_members_as_percent_of_their_mean_size": 4.2}, "PBEsol against r²SCAN": {"on_each_member's_sign": {"agree": 2, "disagree": 0}, "on_each_pair's_order": {"agree": 1, "disagree": 0}, "mean_difference": -1.65, "mean_absolute_difference_as_percent_of_the_mean_size": 14.8, "mean_absolute_difference_in_changes_between_members_as_percent_of_their_mean_size": 27.5}, "RPBE against r²SCAN": {"on_each_member's_sign": {"agree": 2, "disagree": 0}, "on_each_pair's_order": {"agree": 1, "disagree": 0}, "mean_difference": -1.42, "mean_absolute_difference_as_percent_of_the_mean_size": 12.7, "mean_absolute_difference_in_changes_between_members_as_percent_of_their_mean_size": 34.7}}}]}